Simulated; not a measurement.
{"property": "structure and energy of a dislocation's core", "host": "GaP", "host_structure": "zinc-blende", "dislocation": "Lomer edge dislocation", "burgers_vector": "1/2⟨110⟩, 3.86 Å long", "line": "⟨110⟩", "glide_plane": "{001}", "form": "another bonding, which relaxed from the start '6/8 ring' (rings as seen along the line)", "series": "The Lomer edge dislocation by host and by form, and the dislocations of GaP.", "cell": "A periodic cell of 280 atoms, 7.7 Å long along the line, has two straight dislocations of opposite sign. Each lies 15 Å from the nearest other, and the cell was strained to cancel its mean stress, except along the line. The two cores are chemically unlike, and can carry opposite charges, which shifts each one's electrostatic potential.", "method": "Plane-wave PAW DFT, at 0 K, with no vibrations or spin–orbit coupling. Every run has a cutoff of 330 eV (the middle of its fade, and below the program's default for many elements) and Gaussian smearing of 0.01 eV. r²SCAN relaxed the structures, at its own lattice. The values in HSE06 and a dielectric-dependent r²SCAN hybrid (10.7% exact exchange, which is 1/ε∞ in r²SCAN) are single points on those. Each supercell's energy follows the DFT code's search for lower electronic states, magnetic ones included. Forces are under 0.005 eV/Å on a 1×1×2 k-mesh that is shifted by a quarter step. The final energies and bands are on Γ-centred meshes, of 1×1×6 in r²SCAN, and 1×1×4 in HSE06 and the dielectric-dependent r²SCAN hybrid.", "search": "Classical potentials, fitted to other crystals of this sort or to this one, relaxed 2848 starts from elasticity, some after heating. DFT relaxed 3 of their low or well-known forms. The learned potential PET-MAD then relaxed 320 random leaps from the lowest, and DFT relaxed 1 of its other forms. Only neutral, stoichiometric cells of this period were tried.", "definition": "Energies are for each Å of one dislocation, as the mean of the two. The excess is over the same atoms in the perfect crystal, and depends on this cell. The core's energy is that less the array's anisotropic elastic energy, such that a lone dipole of width d along x has 2 E_core + 2 K ln(d/b). So it depends on the choice of b as the core's radius. The excess volume is the cell's over the crystal's for the same atoms, at the crystal's length along the line. It includes the change that would cancel the relaxation's leftover stress, by linear elasticity. Forms are compared by the core's energy, with r²SCAN's elastic energies in every method.", "known_errors": "This kind of calculation missed its check against measurements. Only 4 of 11 HSE06 level depths were within a factor of 1.5 (median error 61%), and those of partials in CdTe, ZnSe and GaN, which charge each other in these cells, were 680–850% too deep. r²SCAN matched 9 of 11 imaged forms, no better than guessing, missing AlN's edge and GaN's mixed core. Two spacings in CdTe were 1% and 11% too wide. Energies and bond lengths are unchecked. For the lowest forms of 12 partials and Lomer dislocations, a cell with 1.8 times the atoms changed the core's energy by 0.005 eV/Å (2%) on average, and the array's HSE06 gap by 0.05 eV (5%). Split and metallic cores can change several times as much. In 19 random cases, twice as many leaps from another seed found a lower form twice, by up to 0.015 eV/Å (4%), and once missed the first search's, by 0.07 eV/Å (12%). In 58 tests of r²SCAN, PBEsol and RPBE on small cells, these settings gave forces within 0.5% of those at 600 eV with the default cores.", "doubts": ["Some of these results are doubtful; see the notes after them."], "excess_energy_eV_per_ang": {"r²SCAN": 1.438, "HSE06": 1.454, "dielectric-dependent r²SCAN hybrid": 1.494}, "in_r²SCAN": {"core_energy_eV_per_ang": 0.583, "elastic_energy_eV_per_ang": 0.855, "prefactor_K_eV_per_ang": 0.595, "excess_volume_ang3_per_ang": 4.0, "crystal": {"lattice_ang": {"a": 5.452}, "stiffness_GPa": {"C11": 142, "C12": 61, "C44": 73}}}, "forms": {"energy_over_r²SCAN's_lowest_form_eV_per_ang": {"5/7 ring (rings as seen along the line)": {"r²SCAN": 0.0, "HSE06": 0.0, "dielectric-dependent r²SCAN hybrid": 0.0}, "another bonding, which relaxed from the start '6/8 ring' (rings as seen along the line)": {"r²SCAN": 0.305, "HSE06": 0.324, "dielectric-dependent r²SCAN hybrid": 0.326}}, "caution": "Some of these results are doubtful; see the notes after them.", "notes_on_the_results": {"caution": ["The forms' two cores ended from 19 to 24 Å apart along x. The elastic term makes up for that only roughly: one 60° core of Si differed by 0.06 eV/Å (18%) between 17 and 21 Å."]}}, "Kohn_Sham_levels": {"about": "In eV above the perfect crystal's valence edge, as the potential at the atoms farthest from the cores places it, and at the mesh's k-points. They include the shifts from the array's strain. Where has_gap is false, bands overlap or are partly filled. bands has up to four filled and four empty ones that reach into the gap (in a magnetic cell each is one spin's), each as its lowest and highest level, its filling, and at its end nearest mid-gap its shares within 2.3 bonds of the Ga core and the P core (where an even spread gives 0.11).", "r²SCAN": {"crystal's_gap": 1.85, "highest_filled_level": 0.26, "lowest_empty_level": 0.26, "has_gap": false, "sum_of_the_moments'_sizes_muB": 0.77}, "HSE06": {"crystal's_gap": 2.23, "highest_filled_level": 0.34, "lowest_empty_level": 0.34, "has_gap": false, "sum_of_the_moments'_sizes_muB": 0.43, "bands": [[0.06, 0.18, 1.0, 0.2, 0.06], [0.09, 0.19, 1.0, 0.19, 0.04], [0.12, 0.34, 0.86, 0.4, 0.12], [0.12, 0.37, 0.75, 0.46, 0.03], [0.16, 0.41, 0.39, 0.22, 0.58], [0.51, 0.7, 0.0, 0.01, 0.86], [1.5, 2.02, 0.0, 0.81, 0.0], [1.5, 2.03, 0.0, 0.81, 0.0]]}, "dielectric-dependent r²SCAN hybrid": {"crystal's_gap": 2.35, "highest_filled_level": 0.3, "lowest_empty_level": 0.48, "has_gap": false}}, "structure_in_r²SCAN": {"about": "z is along the line, and y normal to {001}. The atoms nearest to a core are given as element, x, y and z in Å from its middle, and Löwdin charge in e (less the cell's mean). Atoms count as bonded within 1.2 times the crystal's bond, and like ones that share no unlike neighbour within 1.22 times their covalent radii's sum and 1.4 bonds (1.5 if both lack a neighbour). A core is named after the element of most of its oddly bonded atoms.", "cell_ang": [[19.61, -19.29, -1.79], [18.86, 19.29, 1.92], [0.0, 0.0, 7.71]], "Ga core": {"period_ang": 3.86, "in_7.71_ang_of_line": {"rings_of_3_4_5_or_7_atoms": {"5": 2, "7": 2}, "atoms_without_their_four_usual_neighbours": {"Ga bonded to 1 Ga and 2 P": 2, "Ga bonded to 1 Ga and 3 P": 2, "P bonded to 3 Ga": 2}}, "shortest_and_longest_bonds_ang": {"Ga–P": [2.27, 2.56], "Ga–Ga": [2.6, 2.6]}, "least_and_greatest_bond_angle_deg": [90, 157], "least_and_greatest_Voronoi_volume_percent_over_the_crystal's": [-9.2, 18.4], "electron's_potential_energy_around_it_over_the_far_atoms'_eV": 0.07, "atoms": ["P -1.36 0.64 7.46 -0.21", "P -1.39 0.64 3.60 -0.21", "Ga 1.32 1.54 1.27 0.15", "Ga 1.32 1.55 5.12 0.15", "Ga 2.24 -0.71 0.36 0.07", "Ga 2.24 -0.71 4.21 0.07", "Ga -2.06 1.77 1.68 0.08", "Ga -2.06 1.78 5.54 0.08", "P 1.90 -2.19 6.08 -0.10", "P 1.90 -2.20 2.22 -0.10", "Ga -2.84 -1.07 7.63 0.12", "Ga -2.87 -1.08 3.78 0.12", "P -0.28 3.23 1.67 -0.08", "P -0.28 3.23 5.52 -0.08", "P -2.47 -2.45 1.87 -0.11", "P -2.47 -2.45 5.72 -0.11", "Ga -0.23 -3.61 5.86 0.14", "Ga -0.23 -3.61 2.01 0.14", "P 3.08 3.07 1.88 -0.14", "P 3.08 3.07 5.74 -0.13"]}, "P core": {"period_ang": 7.71, "in_7.71_ang_of_line": {"rings_of_3_4_5_or_7_atoms": {"5": 3, "7": 3}, "atoms_without_their_four_usual_neighbours": {"Ga bonded to 1 Ga and 3 P": 2, "Ga bonded to 3 P": 1, "P bonded to 1 Ga and 2 P": 1, "P bonded to 2 Ga and 1 P": 1, "P bonded to 3 Ga": 1, "P bonded to 3 Ga and 1 P": 1}}, "shortest_and_longest_bonds_ang": {"Ga–P": [2.25, 2.6], "P–P": [2.13, 2.19], "Ga–Ga": [2.5, 2.5]}, "least_and_greatest_bond_angle_deg": [84, 142], "least_and_greatest_Voronoi_volume_percent_over_the_crystal's": [-9.4, 32.4], "electron's_potential_energy_around_it_over_the_far_atoms'_eV": -0.04, "atoms": ["P -0.53 -0.41 1.81 0.12", "P -0.85 -1.30 7.61 -0.03", "Ga 1.86 -0.28 2.00 0.08", "P -1.56 1.23 5.81 -0.21", "P -1.79 1.38 1.92 0.00", "Ga 2.23 -0.42 5.89 0.23", "P 2.16 -1.58 3.93 -0.09", "P 2.50 -1.57 0.15 -0.11", "Ga 0.28 -2.95 3.93 0.00", "Ga -1.45 2.72 3.96 0.11", "Ga 0.74 -3.01 0.05 0.07", "Ga -1.47 2.75 7.62 0.10", "Ga -2.22 -2.78 3.89 0.00", "P 3.26 1.53 1.99 -0.11", "P 3.27 1.57 5.85 -0.10", "Ga -3.75 0.18 5.81 0.11", "Ga -2.68 -2.79 0.04 0.09", "Ga -3.92 0.11 1.96 0.11", "Ga 2.85 2.90 0.08 0.12", "Ga 2.85 2.90 3.89 0.11", "P 0.67 4.08 3.90 -0.12", "P 0.66 4.08 0.04 -0.12", "P -3.98 -1.24 3.90 -0.09", "P 0.85 -4.23 2.02 -0.09", "P 0.85 -4.26 5.82 -0.09", "P -4.30 -1.18 0.01 -0.11"]}}, "notes_on_the_results": {"doubts": ["In r²SCAN this cell has little or no gap, so its energy and structure may depend on the few k-points along the line, and a hybrid's gap or moments there can be false.", "The DFT code warned of small_band_overlap in the dielectric-dependent r²SCAN hybrid.", "The DFT code warned of uneven_filling in the dielectric-dependent r²SCAN hybrid.", "So whatever happens over about 5 Å from a core may owe more to the cell than to a lone dislocation."]}, "run_times": ["r²SCAN relaxations of a clean dipole's atoms and cell, in the DFT code, 2 runs (280 atoms): 850 to 3,463 s each on 16 vCPUs (AMD EPYC).", "r²SCAN band edges of a clean dipole, in the DFT code, 2 runs (280 atoms): 179 to 433 s each on 16 vCPUs (AMD EPYC).", "r²SCAN band edges of a clean dipole, in the DFT code (280 atoms): 97 s on one H200.", "r²SCAN single point of a clean dipole, with a search for lower electronic states, in the DFT code (280 atoms): 55 s on one H100.", "HSE06 single point of a clean dipole, with a search for lower electronic states, in the DFT code (280 atoms): 151 s on one H200.", "dielectric-dependent r²SCAN hybrid single point of a clean dipole, with a search for lower electronic states, in the DFT code (280 atoms): 73 s on one H200.", "a search for other forms of the cores, with the learned potential PET-MAD, 2 runs (280 atoms): 344 to 512 s each on 16 vCPUs (AMD EPYC, Intel Xeon).", "r²SCAN single point of the perfect supercell, with a search for lower electronic states, in the DFT code (280 atoms): 17 s on one H200.", "HSE06 single point of the perfect supercell, with a search for lower electronic states, in the DFT code (280 atoms): 34 s on one H200.", "dielectric-dependent r²SCAN hybrid single point of the perfect supercell, with a search for lower electronic states, in the DFT code (280 atoms): 46 s on one H200."]}